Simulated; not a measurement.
{"series": "Thermal ALD from Co(tmeda)Cl2 and SiH3Cl", "what_changes": "the film or its face", "about": "These values are gathered from the members' own records, and the series may have further members that aren't given here. A pair of members is compared in the methods that have both. The methods disagree on it if two put it in opposite orders, each by more than any stated margin, and it's otherwise too close to tell if one is within that margin. Signs are counted likewise. A percentage is null where the mean size is within the margin. Agreement between methods doesn't show that they're right.", "quantities": [{"quantity": "the lowest temperature at which the film grows, limited or not, in K", "methods_and_checks": ["Our own mean-field simulations of thermal ALD on one face of the film, every 25 °C from 50 to 650 °C, with rate constants from plane-wave DFT: rev-vdW-DF2's structures and vibrations, and each functional's single points. Doses are 10 Pa of the precursor for 2 s and 100 Pa of each co-reactant for 10 s. optB88-vdW is close kin to rev-vdW-DF2, and RPBE has no dispersion, which can give a molecule a false barrier to landing. The model has only the film's own surface and buries free carbon only where a quantity says so, so it can miss the decomposition that ends a real window. It assumes that by-products never return, so that an uphill cycle can run, that a dose of Si or B limits itself, and that just one layer of a compound film can react in a cycle, and mixes freely. It also assumes that H and a co-reactant's own species don't crowd the precursor's, though in DFT's layers they do. Many windows rest on that, so a note gives rev-vdW-DF2's value with shared crowding where it differs. Each cycle has its own list of steps, whose choice can change a carbon-bearing precursor's growth hundreds of times, and decide whether there is any. A full layer can jam, since a step's products need their whole size in it, which can give a false lack of growth. Growth can be very sensitive to those sizes: making one residue 7% smaller cut one cycle's a hundredfold, and giving fragments that differ only in H their own sizes, in place of one, moved some onsets by over 200 K, in several functionals alike. Growth counts as the film's where it's near its composition, the precursor doesn't go on depositing with its residues, and no one foreign solid stays favoured, with over one atom a nm² of its foreign elements on the face, through all the doses (in unlimited growth, the precursor's) of the last cycle, or of most of the last ones where they swing. One usually is after some dose, so a real film may be impure. Growth doesn't count as self-limited where a longer dose of the precursor, or of a co-reactant with Al or Zn, was found to raise the deposit steeply, to several layers. All four functionals put every checked deposition from a halide, a carbonyl or RuO4 too far uphill, by about half of its enthalpy's mean size, so a lack of growth, or etching, may be false even where they agree. This model missed our pass mark against published processes (70% of each outcome right, and temperatures within 50 K, better than guessing their median and 75% in order). So did an earlier version, whose cases guided its changes. It ran at its own doses, on flat faces, and is fitted to no case, but wasn't built blind to any. Growth counted, self-limited or not, at any temperature that the paper tried, unless one foreign solid stayed favoured. The figures are rev-vdW-DF2's. Its new cases are too few for a pass. Of 6 processes that grew the metal, it grew it in 3, but all of those are just old cases with one more dose. In 6 that grew an oxide or a nitride, it grew no metal, but nothing else either. For 7 precursors, its temperatures of decomposition were a mean 219 K from the published ones (42% of the absolute temperature; +162 K with its sign), or 120 K (23%; +40 K) if their carbon can become graphite, against 85 K for guessing their median. Many of the published ones are only upper bounds, and one is disputed. On the old cases, which are no test of the changes, it grew the metal in 19 of the 24 that did (RPBE in 4, and rev-vdW-DF2 in 2 if every adsorbate crowds every other), and wrongly in 3 of the 11 that didn't. It was off by 78 K (16%; +58 K) in 18 lowest reported temperatures of growth, against 47 K for guessing, and by 267 K (50%; +255 K) in 8 of decomposition, or 126 K (24%; +37 K) with graphite, against 86 K. Temperatures outside 50 to 650 °C count as those ends, and without graphite 9 of the 15 precursors didn't decompose below 650 °C. Most of the processes that grew the metal burn the ligands of Ru, Rh or Ir, and none confirms the model's growth from a chloride, or of a silicide or an aluminide. The model also missed our pass mark on published processes for Co, Cu, Ni, Pt, W and four nitrides, with no silicide or aluminide among them. They were listed beforehand, but the model was then changed after runs on closely related cycles, and a few weren't calculated. In rev-vdW-DF2 it grew the metal in 13 of 15 that did (7 if every adsorbate crowds every other, and 4 in RPBE), though two of those were only a Cu precursor's own decomposition. The count stayed at 13 until more of nitrogen's steps were added, which made it 14, but that came after these results had been seen, so the gain is no test. It grew the metal in just 2 of 12 more that had been set aside as poorer tests. It grew a conducting nitride in 2 of 10 that did, and only from 450 °C. Of 28 that gave an oxide, another nitride or nothing, it wrongly grew the conductor in 11 (4 with that crowding), and nothing in 14. With O₂ or O₃ as the only co-reactant, all 12 processes of Co, Cu, Ni and W really gave oxides, but it gave the metal in 7. It was off by a mean 122 K (23% of the absolute temperature; +89 K with its sign) in 11 lowest reported temperatures of growth, most of all on the nitrides, against 79 K for guessing their median. In 11 temperatures of decomposition, many only bounds and none on Cu or Ni, it was off by 264 K (51%; +264 K), or 135 K (26%; +84 K) with graphite, against 66 K. Those figures count as 650 °C the 2 that didn't grow below that, and the 7 that didn't decompose (1 with graphite)."], "members": [{"member": "CoSi(100)", "note": "None up to 923 K in rev-vdW-DF2, r²SCAN+rVV10, optB88-vdW and RPBE. Any metal from the precursor by itself grows at this compound face's rates, though it would soon cover the face, so such growth may be false. As the precursor lands, a ligand already lets go of much of its hold on the metal, so its binding includes that, and its first barriers aren't those of the whole molecule. Whether a search finds such a form is partly chance, and can make similar precursors' binding differ by over 2 eV. The precursor's carbon has no sink in the model's main runs, so any that stays shuts the face, and limits the growth by assumption. A lack of deposition by the precursor alone, or a window's upper end, is therefore no sign that it's stable. In the other limit, if its carbon can also become graphite with no barrier, which may be too easy, the precursor alone first goes on depositing at 525 °C in rev-vdW-DF2. Only bare C atoms and chains become graphite, so any other fragments can jam the face, and delay that by over 100 K. In rev-vdW-DF2 at 250 to 400 °C a dose converts or removes nearly all of the main solid in the one layer within reach, so with a deeper reach it might go on."}, {"member": "CoSi₂(110)", "note": "None up to 923 K in r²SCAN+rVV10 and RPBE. How much of it would form wasn't calculated. Any metal from the precursor by itself grows at this compound face's rates, though it would soon cover the face, so such growth may be false. The precursor's carbon has no sink in the model's main runs, so any that stays shuts the face, and limits the growth by assumption. A lack of deposition by the precursor alone, or a window's upper end, is therefore no sign that it's stable. In the other limit, if its carbon can also become graphite with no barrier, which may be too easy, the precursor alone first goes on depositing at 400 °C in rev-vdW-DF2. Only bare C atoms and chains become graphite, so any other fragments can jam the face, and delay that by over 100 K. In rev-vdW-DF2 at 225 to 400 °C a dose converts or removes nearly all of the main solid in the one layer within reach, so with a deeper reach it might go on."}, {"member": "CoSi₂(111)", "note": "Any metal from the precursor by itself grows at this compound face's rates, though it would soon cover the face, so such growth may be false. As the precursor lands, a ligand already lets go of much of its hold on the metal, so its binding includes that, and its first barriers aren't those of the whole molecule. Whether a search finds such a form is partly chance, and can make similar precursors' binding differ by over 2 eV. The precursor's carbon has no sink in the model's main runs, so any that stays shuts the face, and limits the growth by assumption. A lack of deposition by the precursor alone, or a window's upper end, is therefore no sign that it's stable. In the other limit, if its carbon can also become graphite with no barrier, which may be too easy, the precursor alone first goes on depositing at 450 °C in rev-vdW-DF2. Only bare C atoms and chains become graphite, so any other fragments can jam the face, and delay that by over 100 K. In rev-vdW-DF2 at 200 to 400 °C a dose converts or removes nearly all of the main solid in the one layer within reach, so with a deeper reach it might go on. Near or below the simulated amounts of Cl*, DFT's layers rebuild the face or react, so their saturation is unsure, and a real face may go on reacting.", "rev-vdW-DF2": 473.0, "RPBE": 748.0}]}, {"quantity": "the lowest temperature at which the precursor by itself goes on depositing its metal, or a carbide, nitride, oxide or phosphide of it, in K", "methods_and_checks": ["Our own mean-field simulations of thermal ALD on one face of the film, every 25 °C from 50 to 650 °C, with rate constants from plane-wave DFT: rev-vdW-DF2's structures and vibrations, and each functional's single points. Doses are 10 Pa of the precursor for 2 s and 100 Pa of each co-reactant for 10 s. optB88-vdW is close kin to rev-vdW-DF2, and RPBE has no dispersion, which can give a molecule a false barrier to landing. The model has only the film's own surface and buries free carbon only where a quantity says so, so it can miss the decomposition that ends a real window. It assumes that by-products never return, so that an uphill cycle can run, that a dose of Si or B limits itself, and that just one layer of a compound film can react in a cycle, and mixes freely. It also assumes that H and a co-reactant's own species don't crowd the precursor's, though in DFT's layers they do. Many windows rest on that, so a note gives rev-vdW-DF2's value with shared crowding where it differs. Each cycle has its own list of steps, whose choice can change a carbon-bearing precursor's growth hundreds of times, and decide whether there is any. A full layer can jam, since a step's products need their whole size in it, which can give a false lack of growth. Growth can be very sensitive to those sizes: making one residue 7% smaller cut one cycle's a hundredfold, and giving fragments that differ only in H their own sizes, in place of one, moved some onsets by over 200 K, in several functionals alike. Growth counts as the film's where it's near its composition, the precursor doesn't go on depositing with its residues, and no one foreign solid stays favoured, with over one atom a nm² of its foreign elements on the face, through all the doses (in unlimited growth, the precursor's) of the last cycle, or of most of the last ones where they swing. One usually is after some dose, so a real film may be impure. Growth doesn't count as self-limited where a longer dose of the precursor, or of a co-reactant with Al or Zn, was found to raise the deposit steeply, to several layers. All four functionals put every checked deposition from a halide, a carbonyl or RuO4 too far uphill, by about half of its enthalpy's mean size, so a lack of growth, or etching, may be false even where they agree. This model missed our pass mark against published processes (70% of each outcome right, and temperatures within 50 K, better than guessing their median and 75% in order). So did an earlier version, whose cases guided its changes. It ran at its own doses, on flat faces, and is fitted to no case, but wasn't built blind to any. Growth counted, self-limited or not, at any temperature that the paper tried, unless one foreign solid stayed favoured. The figures are rev-vdW-DF2's. Its new cases are too few for a pass. Of 6 processes that grew the metal, it grew it in 3, but all of those are just old cases with one more dose. In 6 that grew an oxide or a nitride, it grew no metal, but nothing else either. For 7 precursors, its temperatures of decomposition were a mean 219 K from the published ones (42% of the absolute temperature; +162 K with its sign), or 120 K (23%; +40 K) if their carbon can become graphite, against 85 K for guessing their median. Many of the published ones are only upper bounds, and one is disputed. On the old cases, which are no test of the changes, it grew the metal in 19 of the 24 that did (RPBE in 4, and rev-vdW-DF2 in 2 if every adsorbate crowds every other), and wrongly in 3 of the 11 that didn't. It was off by 78 K (16%; +58 K) in 18 lowest reported temperatures of growth, against 47 K for guessing, and by 267 K (50%; +255 K) in 8 of decomposition, or 126 K (24%; +37 K) with graphite, against 86 K. Temperatures outside 50 to 650 °C count as those ends, and without graphite 9 of the 15 precursors didn't decompose below 650 °C. Most of the processes that grew the metal burn the ligands of Ru, Rh or Ir, and none confirms the model's growth from a chloride, or of a silicide or an aluminide. The model also missed our pass mark on published processes for Co, Cu, Ni, Pt, W and four nitrides, with no silicide or aluminide among them. They were listed beforehand, but the model was then changed after runs on closely related cycles, and a few weren't calculated. In rev-vdW-DF2 it grew the metal in 13 of 15 that did (7 if every adsorbate crowds every other, and 4 in RPBE), though two of those were only a Cu precursor's own decomposition. The count stayed at 13 until more of nitrogen's steps were added, which made it 14, but that came after these results had been seen, so the gain is no test. It grew the metal in just 2 of 12 more that had been set aside as poorer tests. It grew a conducting nitride in 2 of 10 that did, and only from 450 °C. Of 28 that gave an oxide, another nitride or nothing, it wrongly grew the conductor in 11 (4 with that crowding), and nothing in 14. With O₂ or O₃ as the only co-reactant, all 12 processes of Co, Cu, Ni and W really gave oxides, but it gave the metal in 7. It was off by a mean 122 K (23% of the absolute temperature; +89 K with its sign) in 11 lowest reported temperatures of growth, most of all on the nitrides, against 79 K for guessing their median. In 11 temperatures of decomposition, many only bounds and none on Cu or Ni, it was off by 264 K (51%; +264 K), or 135 K (26%; +84 K) with graphite, against 66 K. Those figures count as 650 °C the 2 that didn't grow below that, and the 7 that didn't decompose (1 with graphite)."], "members": [{"member": "CoSi(100)", "note": "No temperature can be given in r²SCAN+rVV10 and RPBE. Any metal from the precursor by itself grows at this compound face's rates, though it would soon cover the face, so such growth may be false. As the precursor lands, a ligand already lets go of much of its hold on the metal, so its binding includes that, and its first barriers aren't those of the whole molecule. Whether a search finds such a form is partly chance, and can make similar precursors' binding differ by over 2 eV. The precursor's carbon has no sink in the model's main runs, so any that stays shuts the face, and limits the growth by assumption. A lack of deposition by the precursor alone, or a window's upper end, is therefore no sign that it's stable. In the other limit, if its carbon can also become graphite with no barrier, which may be too easy, the precursor alone first goes on depositing at 525 °C in rev-vdW-DF2. Only bare C atoms and chains become graphite, so any other fragments can jam the face, and delay that by over 100 K.", "optB88-vdW": 823.0}, {"member": "CoSi₂(110)", "note": "No temperature can be given in r²SCAN+rVV10 and RPBE. Any metal from the precursor by itself grows at this compound face's rates, though it would soon cover the face, so such growth may be false. The precursor's carbon has no sink in the model's main runs, so any that stays shuts the face, and limits the growth by assumption. A lack of deposition by the precursor alone, or a window's upper end, is therefore no sign that it's stable. In the other limit, if its carbon can also become graphite with no barrier, which may be too easy, the precursor alone first goes on depositing at 400 °C in rev-vdW-DF2. Only bare C atoms and chains become graphite, so any other fragments can jam the face, and delay that by over 100 K.", "rev-vdW-DF2": 673.0}, {"member": "CoSi₂(111)", "note": "No temperature can be given in rev-vdW-DF2, optB88-vdW and RPBE. With shared crowding, 773 K. Any metal from the precursor by itself grows at this compound face's rates, though it would soon cover the face, so such growth may be false. As the precursor lands, a ligand already lets go of much of its hold on the metal, so its binding includes that, and its first barriers aren't those of the whole molecule. Whether a search finds such a form is partly chance, and can make similar precursors' binding differ by over 2 eV. The precursor's carbon has no sink in the model's main runs, so any that stays shuts the face, and limits the growth by assumption. A lack of deposition by the precursor alone, or a window's upper end, is therefore no sign that it's stable. In the other limit, if its carbon can also become graphite with no barrier, which may be too easy, the precursor alone first goes on depositing at 450 °C in rev-vdW-DF2. Only bare C atoms and chains become graphite, so any other fragments can jam the face, and delay that by over 100 K. Near or below the simulated amounts of Cl*, DFT's layers rebuild the face or react, so their saturation is unsure, and a real face may go on reacting.", "r²SCAN+rVV10": 748.0}]}, {"quantity": "the lowest temperature at which one dose of the precursor by itself leaves a C atom a nm² in broken ligands, in K", "methods_and_checks": ["Our own mean-field simulations of thermal ALD on one face of the film, every 25 °C from 50 to 650 °C, with rate constants from plane-wave DFT: rev-vdW-DF2's structures and vibrations, and each functional's single points. Doses are 10 Pa of the precursor for 2 s and 100 Pa of each co-reactant for 10 s. optB88-vdW is close kin to rev-vdW-DF2, and RPBE has no dispersion, which can give a molecule a false barrier to landing. The model has only the film's own surface and buries free carbon only where a quantity says so, so it can miss the decomposition that ends a real window. It assumes that by-products never return, so that an uphill cycle can run, that a dose of Si or B limits itself, and that just one layer of a compound film can react in a cycle, and mixes freely. It also assumes that H and a co-reactant's own species don't crowd the precursor's, though in DFT's layers they do. Many windows rest on that, so a note gives rev-vdW-DF2's value with shared crowding where it differs. Each cycle has its own list of steps, whose choice can change a carbon-bearing precursor's growth hundreds of times, and decide whether there is any. A full layer can jam, since a step's products need their whole size in it, which can give a false lack of growth. Growth can be very sensitive to those sizes: making one residue 7% smaller cut one cycle's a hundredfold, and giving fragments that differ only in H their own sizes, in place of one, moved some onsets by over 200 K, in several functionals alike. Growth counts as the film's where it's near its composition, the precursor doesn't go on depositing with its residues, and no one foreign solid stays favoured, with over one atom a nm² of its foreign elements on the face, through all the doses (in unlimited growth, the precursor's) of the last cycle, or of most of the last ones where they swing. One usually is after some dose, so a real film may be impure. Growth doesn't count as self-limited where a longer dose of the precursor, or of a co-reactant with Al or Zn, was found to raise the deposit steeply, to several layers. All four functionals put every checked deposition from a halide, a carbonyl or RuO4 too far uphill, by about half of its enthalpy's mean size, so a lack of growth, or etching, may be false even where they agree. This model missed our pass mark against published processes (70% of each outcome right, and temperatures within 50 K, better than guessing their median and 75% in order). So did an earlier version, whose cases guided its changes. It ran at its own doses, on flat faces, and is fitted to no case, but wasn't built blind to any. Growth counted, self-limited or not, at any temperature that the paper tried, unless one foreign solid stayed favoured. The figures are rev-vdW-DF2's. Its new cases are too few for a pass. Of 6 processes that grew the metal, it grew it in 3, but all of those are just old cases with one more dose. In 6 that grew an oxide or a nitride, it grew no metal, but nothing else either. For 7 precursors, its temperatures of decomposition were a mean 219 K from the published ones (42% of the absolute temperature; +162 K with its sign), or 120 K (23%; +40 K) if their carbon can become graphite, against 85 K for guessing their median. Many of the published ones are only upper bounds, and one is disputed. On the old cases, which are no test of the changes, it grew the metal in 19 of the 24 that did (RPBE in 4, and rev-vdW-DF2 in 2 if every adsorbate crowds every other), and wrongly in 3 of the 11 that didn't. It was off by 78 K (16%; +58 K) in 18 lowest reported temperatures of growth, against 47 K for guessing, and by 267 K (50%; +255 K) in 8 of decomposition, or 126 K (24%; +37 K) with graphite, against 86 K. Temperatures outside 50 to 650 °C count as those ends, and without graphite 9 of the 15 precursors didn't decompose below 650 °C. Most of the processes that grew the metal burn the ligands of Ru, Rh or Ir, and none confirms the model's growth from a chloride, or of a silicide or an aluminide. The model also missed our pass mark on published processes for Co, Cu, Ni, Pt, W and four nitrides, with no silicide or aluminide among them. They were listed beforehand, but the model was then changed after runs on closely related cycles, and a few weren't calculated. In rev-vdW-DF2 it grew the metal in 13 of 15 that did (7 if every adsorbate crowds every other, and 4 in RPBE), though two of those were only a Cu precursor's own decomposition. The count stayed at 13 until more of nitrogen's steps were added, which made it 14, but that came after these results had been seen, so the gain is no test. It grew the metal in just 2 of 12 more that had been set aside as poorer tests. It grew a conducting nitride in 2 of 10 that did, and only from 450 °C. Of 28 that gave an oxide, another nitride or nothing, it wrongly grew the conductor in 11 (4 with that crowding), and nothing in 14. With O₂ or O₃ as the only co-reactant, all 12 processes of Co, Cu, Ni and W really gave oxides, but it gave the metal in 7. It was off by a mean 122 K (23% of the absolute temperature; +89 K with its sign) in 11 lowest reported temperatures of growth, most of all on the nitrides, against 79 K for guessing their median. In 11 temperatures of decomposition, many only bounds and none on Cu or Ni, it was off by 264 K (51%; +264 K), or 135 K (26%; +84 K) with graphite, against 66 K. Those figures count as 650 °C the 2 that didn't grow below that, and the 7 that didn't decompose (1 with graphite)."], "members": [{"member": "CoSi(100)", "note": "None up to 923 K in RPBE. Any metal from the precursor by itself grows at this compound face's rates, though it would soon cover the face, so such growth may be false. As the precursor lands, a ligand already lets go of much of its hold on the metal, so its binding includes that, and its first barriers aren't those of the whole molecule. Whether a search finds such a form is partly chance, and can make similar precursors' binding differ by over 2 eV. The precursor's carbon has no sink in the model's main runs, so any that stays shuts the face, and limits the growth by assumption. A lack of deposition by the precursor alone, or a window's upper end, is therefore no sign that it's stable. In the other limit, if its carbon can also become graphite with no barrier, which may be too easy, the precursor alone first goes on depositing at 525 °C in rev-vdW-DF2. Only bare C atoms and chains become graphite, so any other fragments can jam the face, and delay that by over 100 K.", "optB88-vdW": 473.0}, {"member": "CoSi₂(110)", "note": "None up to 923 K in RPBE. Perhaps lower in rev-vdW-DF2 and r²SCAN+rVV10. Any metal from the precursor by itself grows at this compound face's rates, though it would soon cover the face, so such growth may be false. The precursor's carbon has no sink in the model's main runs, so any that stays shuts the face, and limits the growth by assumption. A lack of deposition by the precursor alone, or a window's upper end, is therefore no sign that it's stable. In the other limit, if its carbon can also become graphite with no barrier, which may be too easy, the precursor alone first goes on depositing at 400 °C in rev-vdW-DF2. Only bare C atoms and chains become graphite, so any other fragments can jam the face, and delay that by over 100 K."}, {"member": "CoSi₂(111)", "note": "None up to 923 K in r²SCAN+rVV10 and RPBE. With shared crowding, 773 K. Any metal from the precursor by itself grows at this compound face's rates, though it would soon cover the face, so such growth may be false. As the precursor lands, a ligand already lets go of much of its hold on the metal, so its binding includes that, and its first barriers aren't those of the whole molecule. Whether a search finds such a form is partly chance, and can make similar precursors' binding differ by over 2 eV. The precursor's carbon has no sink in the model's main runs, so any that stays shuts the face, and limits the growth by assumption. A lack of deposition by the precursor alone, or a window's upper end, is therefore no sign that it's stable. In the other limit, if its carbon can also become graphite with no barrier, which may be too easy, the precursor alone first goes on depositing at 450 °C in rev-vdW-DF2. Only bare C atoms and chains become graphite, so any other fragments can jam the face, and delay that by over 100 K. Near or below the simulated amounts of Cl*, DFT's layers rebuild the face or react, so their saturation is unsure, and a real face may go on reacting.", "rev-vdW-DF2": 748.0, "optB88-vdW": 823.0}]}, {"quantity": "the lowest temperature at which the precursor by itself goes on depositing if its carbon can also become graphite with no barrier, in K", "methods_and_checks": ["Our own mean-field simulations of thermal ALD on one face of the film, every 25 °C from 50 to 650 °C, with rate constants from plane-wave DFT: rev-vdW-DF2's structures and vibrations, and each functional's single points. Doses are 10 Pa of the precursor for 2 s and 100 Pa of each co-reactant for 10 s. optB88-vdW is close kin to rev-vdW-DF2, and RPBE has no dispersion, which can give a molecule a false barrier to landing. The model has only the film's own surface and buries free carbon only where a quantity says so, so it can miss the decomposition that ends a real window. It assumes that by-products never return, so that an uphill cycle can run, that a dose of Si or B limits itself, and that just one layer of a compound film can react in a cycle, and mixes freely. It also assumes that H and a co-reactant's own species don't crowd the precursor's, though in DFT's layers they do. Many windows rest on that, so a note gives rev-vdW-DF2's value with shared crowding where it differs. Each cycle has its own list of steps, whose choice can change a carbon-bearing precursor's growth hundreds of times, and decide whether there is any. A full layer can jam, since a step's products need their whole size in it, which can give a false lack of growth. Growth can be very sensitive to those sizes: making one residue 7% smaller cut one cycle's a hundredfold, and giving fragments that differ only in H their own sizes, in place of one, moved some onsets by over 200 K, in several functionals alike. Growth counts as the film's where it's near its composition, the precursor doesn't go on depositing with its residues, and no one foreign solid stays favoured, with over one atom a nm² of its foreign elements on the face, through all the doses (in unlimited growth, the precursor's) of the last cycle, or of most of the last ones where they swing. One usually is after some dose, so a real film may be impure. Growth doesn't count as self-limited where a longer dose of the precursor, or of a co-reactant with Al or Zn, was found to raise the deposit steeply, to several layers. All four functionals put every checked deposition from a halide, a carbonyl or RuO4 too far uphill, by about half of its enthalpy's mean size, so a lack of growth, or etching, may be false even where they agree. This model missed our pass mark against published processes (70% of each outcome right, and temperatures within 50 K, better than guessing their median and 75% in order). So did an earlier version, whose cases guided its changes. It ran at its own doses, on flat faces, and is fitted to no case, but wasn't built blind to any. Growth counted, self-limited or not, at any temperature that the paper tried, unless one foreign solid stayed favoured. The figures are rev-vdW-DF2's. Its new cases are too few for a pass. Of 6 processes that grew the metal, it grew it in 3, but all of those are just old cases with one more dose. In 6 that grew an oxide or a nitride, it grew no metal, but nothing else either. For 7 precursors, its temperatures of decomposition were a mean 219 K from the published ones (42% of the absolute temperature; +162 K with its sign), or 120 K (23%; +40 K) if their carbon can become graphite, against 85 K for guessing their median. Many of the published ones are only upper bounds, and one is disputed. On the old cases, which are no test of the changes, it grew the metal in 19 of the 24 that did (RPBE in 4, and rev-vdW-DF2 in 2 if every adsorbate crowds every other), and wrongly in 3 of the 11 that didn't. It was off by 78 K (16%; +58 K) in 18 lowest reported temperatures of growth, against 47 K for guessing, and by 267 K (50%; +255 K) in 8 of decomposition, or 126 K (24%; +37 K) with graphite, against 86 K. Temperatures outside 50 to 650 °C count as those ends, and without graphite 9 of the 15 precursors didn't decompose below 650 °C. Most of the processes that grew the metal burn the ligands of Ru, Rh or Ir, and none confirms the model's growth from a chloride, or of a silicide or an aluminide. The model also missed our pass mark on published processes for Co, Cu, Ni, Pt, W and four nitrides, with no silicide or aluminide among them. They were listed beforehand, but the model was then changed after runs on closely related cycles, and a few weren't calculated. In rev-vdW-DF2 it grew the metal in 13 of 15 that did (7 if every adsorbate crowds every other, and 4 in RPBE), though two of those were only a Cu precursor's own decomposition. The count stayed at 13 until more of nitrogen's steps were added, which made it 14, but that came after these results had been seen, so the gain is no test. It grew the metal in just 2 of 12 more that had been set aside as poorer tests. It grew a conducting nitride in 2 of 10 that did, and only from 450 °C. Of 28 that gave an oxide, another nitride or nothing, it wrongly grew the conductor in 11 (4 with that crowding), and nothing in 14. With O₂ or O₃ as the only co-reactant, all 12 processes of Co, Cu, Ni and W really gave oxides, but it gave the metal in 7. It was off by a mean 122 K (23% of the absolute temperature; +89 K with its sign) in 11 lowest reported temperatures of growth, most of all on the nitrides, against 79 K for guessing their median. In 11 temperatures of decomposition, many only bounds and none on Cu or Ni, it was off by 264 K (51%; +264 K), or 135 K (26%; +84 K) with graphite, against 66 K. Those figures count as 650 °C the 2 that didn't grow below that, and the 7 that didn't decompose (1 with graphite)."], "members": [{"member": "CoSi(100)", "note": "Any metal from the precursor by itself grows at this compound face's rates, though it would soon cover the face, so such growth may be false. As the precursor lands, a ligand already lets go of much of its hold on the metal, so its binding includes that, and its first barriers aren't those of the whole molecule. Whether a search finds such a form is partly chance, and can make similar precursors' binding differ by over 2 eV. The precursor's carbon has no sink in the model's main runs, so any that stays shuts the face, and limits the growth by assumption. A lack of deposition by the precursor alone, or a window's upper end, is therefore no sign that it's stable. In the other limit, if its carbon can also become graphite with no barrier, which may be too easy, the precursor alone first goes on depositing at 525 °C in rev-vdW-DF2. Only bare C atoms and chains become graphite, so any other fragments can jam the face, and delay that by over 100 K.", "r²SCAN+rVV10": 773.0, "optB88-vdW": 823.0, "RPBE": 873.0}, {"member": "CoSi₂(110)", "note": "No temperature can be given in RPBE. With shared crowding, none. Any metal from the precursor by itself grows at this compound face's rates, though it would soon cover the face, so such growth may be false. The precursor's carbon has no sink in the model's main runs, so any that stays shuts the face, and limits the growth by assumption. A lack of deposition by the precursor alone, or a window's upper end, is therefore no sign that it's stable. In the other limit, if its carbon can also become graphite with no barrier, which may be too easy, the precursor alone first goes on depositing at 400 °C in rev-vdW-DF2. Only bare C atoms and chains become graphite, so any other fragments can jam the face, and delay that by over 100 K.", "rev-vdW-DF2": 673.0, "r²SCAN+rVV10": 773.0}, {"member": "CoSi₂(111)", "note": "Any metal from the precursor by itself grows at this compound face's rates, though it would soon cover the face, so such growth may be false. As the precursor lands, a ligand already lets go of much of its hold on the metal, so its binding includes that, and its first barriers aren't those of the whole molecule. Whether a search finds such a form is partly chance, and can make similar precursors' binding differ by over 2 eV. The precursor's carbon has no sink in the model's main runs, so any that stays shuts the face, and limits the growth by assumption. A lack of deposition by the precursor alone, or a window's upper end, is therefore no sign that it's stable. In the other limit, if its carbon can also become graphite with no barrier, which may be too easy, the precursor alone first goes on depositing at 450 °C in rev-vdW-DF2. Only bare C atoms and chains become graphite, so any other fragments can jam the face, and delay that by over 100 K. Near or below the simulated amounts of Cl*, DFT's layers rebuild the face or react, so their saturation is unsure, and a real face may go on reacting.", "rev-vdW-DF2": 723.0, "r²SCAN+rVV10": 748.0, "optB88-vdW": 773.0}]}, {"quantity": "the width of the film's window of self-limited growth up to 400 °C, in K (25 for each temperature in it)", "methods_and_checks": ["Our own mean-field simulations of thermal ALD on one face of the film, every 25 °C from 50 to 650 °C, with rate constants from plane-wave DFT: rev-vdW-DF2's structures and vibrations, and each functional's single points. Doses are 10 Pa of the precursor for 2 s and 100 Pa of each co-reactant for 10 s. optB88-vdW is close kin to rev-vdW-DF2, and RPBE has no dispersion, which can give a molecule a false barrier to landing. The model has only the film's own surface and buries free carbon only where a quantity says so, so it can miss the decomposition that ends a real window. It assumes that by-products never return, so that an uphill cycle can run, that a dose of Si or B limits itself, and that just one layer of a compound film can react in a cycle, and mixes freely. It also assumes that H and a co-reactant's own species don't crowd the precursor's, though in DFT's layers they do. Many windows rest on that, so a note gives rev-vdW-DF2's value with shared crowding where it differs. Each cycle has its own list of steps, whose choice can change a carbon-bearing precursor's growth hundreds of times, and decide whether there is any. A full layer can jam, since a step's products need their whole size in it, which can give a false lack of growth. Growth can be very sensitive to those sizes: making one residue 7% smaller cut one cycle's a hundredfold, and giving fragments that differ only in H their own sizes, in place of one, moved some onsets by over 200 K, in several functionals alike. Growth counts as the film's where it's near its composition, the precursor doesn't go on depositing with its residues, and no one foreign solid stays favoured, with over one atom a nm² of its foreign elements on the face, through all the doses (in unlimited growth, the precursor's) of the last cycle, or of most of the last ones where they swing. One usually is after some dose, so a real film may be impure. Growth doesn't count as self-limited where a longer dose of the precursor, or of a co-reactant with Al or Zn, was found to raise the deposit steeply, to several layers. All four functionals put every checked deposition from a halide, a carbonyl or RuO4 too far uphill, by about half of its enthalpy's mean size, so a lack of growth, or etching, may be false even where they agree. This model missed our pass mark against published processes (70% of each outcome right, and temperatures within 50 K, better than guessing their median and 75% in order). So did an earlier version, whose cases guided its changes. It ran at its own doses, on flat faces, and is fitted to no case, but wasn't built blind to any. Growth counted, self-limited or not, at any temperature that the paper tried, unless one foreign solid stayed favoured. The figures are rev-vdW-DF2's. Its new cases are too few for a pass. Of 6 processes that grew the metal, it grew it in 3, but all of those are just old cases with one more dose. In 6 that grew an oxide or a nitride, it grew no metal, but nothing else either. For 7 precursors, its temperatures of decomposition were a mean 219 K from the published ones (42% of the absolute temperature; +162 K with its sign), or 120 K (23%; +40 K) if their carbon can become graphite, against 85 K for guessing their median. Many of the published ones are only upper bounds, and one is disputed. On the old cases, which are no test of the changes, it grew the metal in 19 of the 24 that did (RPBE in 4, and rev-vdW-DF2 in 2 if every adsorbate crowds every other), and wrongly in 3 of the 11 that didn't. It was off by 78 K (16%; +58 K) in 18 lowest reported temperatures of growth, against 47 K for guessing, and by 267 K (50%; +255 K) in 8 of decomposition, or 126 K (24%; +37 K) with graphite, against 86 K. Temperatures outside 50 to 650 °C count as those ends, and without graphite 9 of the 15 precursors didn't decompose below 650 °C. Most of the processes that grew the metal burn the ligands of Ru, Rh or Ir, and none confirms the model's growth from a chloride, or of a silicide or an aluminide. The model also missed our pass mark on published processes for Co, Cu, Ni, Pt, W and four nitrides, with no silicide or aluminide among them. They were listed beforehand, but the model was then changed after runs on closely related cycles, and a few weren't calculated. In rev-vdW-DF2 it grew the metal in 13 of 15 that did (7 if every adsorbate crowds every other, and 4 in RPBE), though two of those were only a Cu precursor's own decomposition. The count stayed at 13 until more of nitrogen's steps were added, which made it 14, but that came after these results had been seen, so the gain is no test. It grew the metal in just 2 of 12 more that had been set aside as poorer tests. It grew a conducting nitride in 2 of 10 that did, and only from 450 °C. Of 28 that gave an oxide, another nitride or nothing, it wrongly grew the conductor in 11 (4 with that crowding), and nothing in 14. With O₂ or O₃ as the only co-reactant, all 12 processes of Co, Cu, Ni and W really gave oxides, but it gave the metal in 7. It was off by a mean 122 K (23% of the absolute temperature; +89 K with its sign) in 11 lowest reported temperatures of growth, most of all on the nitrides, against 79 K for guessing their median. In 11 temperatures of decomposition, many only bounds and none on Cu or Ni, it was off by 264 K (51%; +264 K), or 135 K (26%; +84 K) with graphite, against 66 K. Those figures count as 650 °C the 2 that didn't grow below that, and the 7 that didn't decompose (1 with graphite)."], "members": [{"member": "CoSi(100)", "note": "Any metal from the precursor by itself grows at this compound face's rates, though it would soon cover the face, so such growth may be false. As the precursor lands, a ligand already lets go of much of its hold on the metal, so its binding includes that, and its first barriers aren't those of the whole molecule. Whether a search finds such a form is partly chance, and can make similar precursors' binding differ by over 2 eV. The precursor's carbon has no sink in the model's main runs, so any that stays shuts the face, and limits the growth by assumption. A lack of deposition by the precursor alone, or a window's upper end, is therefore no sign that it's stable. In the other limit, if its carbon can also become graphite with no barrier, which may be too easy, the precursor alone first goes on depositing at 525 °C in rev-vdW-DF2. Only bare C atoms and chains become graphite, so any other fragments can jam the face, and delay that by over 100 K. In rev-vdW-DF2 at 250 to 400 °C a dose converts or removes nearly all of the main solid in the one layer within reach, so with a deeper reach it might go on.", "rev-vdW-DF2": 0.0, "r²SCAN+rVV10": 0.0, "optB88-vdW": 0.0, "RPBE": 0.0}, {"member": "CoSi₂(110)", "note": "Any metal from the precursor by itself grows at this compound face's rates, though it would soon cover the face, so such growth may be false. The precursor's carbon has no sink in the model's main runs, so any that stays shuts the face, and limits the growth by assumption. A lack of deposition by the precursor alone, or a window's upper end, is therefore no sign that it's stable. In the other limit, if its carbon can also become graphite with no barrier, which may be too easy, the precursor alone first goes on depositing at 400 °C in rev-vdW-DF2. Only bare C atoms and chains become graphite, so any other fragments can jam the face, and delay that by over 100 K. In rev-vdW-DF2 at 225 to 400 °C a dose converts or removes nearly all of the main solid in the one layer within reach, so with a deeper reach it might go on.", "r²SCAN+rVV10": 0.0, "RPBE": 0.0}, {"member": "CoSi₂(111)", "note": "With shared crowding, 75 K. Any metal from the precursor by itself grows at this compound face's rates, though it would soon cover the face, so such growth may be false. As the precursor lands, a ligand already lets go of much of its hold on the metal, so its binding includes that, and its first barriers aren't those of the whole molecule. Whether a search finds such a form is partly chance, and can make similar precursors' binding differ by over 2 eV. The precursor's carbon has no sink in the model's main runs, so any that stays shuts the face, and limits the growth by assumption. A lack of deposition by the precursor alone, or a window's upper end, is therefore no sign that it's stable. In the other limit, if its carbon can also become graphite with no barrier, which may be too easy, the precursor alone first goes on depositing at 450 °C in rev-vdW-DF2. Only bare C atoms and chains become graphite, so any other fragments can jam the face, and delay that by over 100 K. In rev-vdW-DF2 at 200 to 400 °C a dose converts or removes nearly all of the main solid in the one layer within reach, so with a deeper reach it might go on. Near or below the simulated amounts of Cl*, DFT's layers rebuild the face or react, so their saturation is unsure, and a real face may go on reacting.", "rev-vdW-DF2": 225.0, "optB88-vdW": 250.0, "RPBE": 0.0}]}]}